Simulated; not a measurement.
{"formula": "LaRhAl4Ge2", "space_group": "P4/mmm", "property": "Bader charges", "method": {"name": "r²SCAN, with Bader's analysis of the density", "program": "our DFT code", "known_error": "In our tests on over 100 crystals, our DFT code's and VASP's mean charges of an element differed by 0.01 e in the median, and by about 0.3 e at most, in perchlorates, where our DFT code's match a calculation with all the electrons."}, "notes": ["A Bader charge is not an oxidation state: in a salt it's usually smaller, and in an alloy it also counts how the atoms share the space.", "Our own script averages the atoms' charges, and gives any maximum of the density on a bond between two like atoms of a non-metal or metalloid to those atoms.", "Electrons between the atoms, as in an electride, count as an atom's unless the density has a maximum there."], "values": {"mean_charges_e": {"La": 1.44, "Rh": -4.46, "Al": 1.69, "Ge": -1.86}, "mean_basin_volumes_Å3": {"La": 22.5, "Rh": 37.5, "Al": 8.5, "Ge": 27.8}}, "structure": {"cell": {"a": 4.279, "c": 8.174}, "sites": [["La", "1a", 0, 0, 0], ["Rh", "1b", 0, 0, 0.5], ["Al", "4i", 0, 0.5, 0.3382], ["Ge", "2h", 0.5, 0.5, 0.1488]], "relaxed_in": "r²SCAN", "starting_structure": "a guess, made by putting other elements into another crystal's structure, and relaxing or resizing it with learned potentials"}, "ground_state": {"method": "r²SCAN", "program": "our DFT code", "energy_above_hull_meV_per_atom": 0, "magnetic_order": "none"}, "run_times": {"this_property": ["Our DFT code, r²SCAN single point with Bader charges (8 atoms, 576 k-points): 23 s on 4 vCPUs (AMD EPYC)."]}}